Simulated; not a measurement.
{"reaction": "WH2Cp2 + H2O2 → WH(OOH)Cp2 + H2", "what": "Protolysis in the gas: the OOH of H2O2 takes the place of H on W, and that leaves with its H.", "abbreviations": {"Cp": "cyclopentadienyl, C5H5"}, "about": "One reaction of two uncharged molecules in the gas. The first is a precursor for atomic layer or chemical vapour deposition, a fragment of one or the product of its earlier exchanges, and the other a co-reactant, etchant, by-product or radical that it may meet. Such reactions run where doses overlap, and are only analogues of those on a surface. The reaction was listed by rule, so the same pair may react faster in another way, and its molecules may never have been made. Each is taken as a monomer, though some, such as BH3 and many of Al's, dimerise. Formulas show which atoms are joined, and no multiple bonds.", "method": {"program": "PySCF 2.15.1, in Gaussian basis sets with density fitting. Elements beyond Kr have scalar-relativistic core potentials, and lighter ones no relativity.", "search": "The learned potential OrbMol-v2 searched each molecule's shapes, conformers and spins. It sought the path from random guesses with the bonds half made, and by drawing the free molecules together, and followed each saddle down on both sides. Isomers of one complex are taken to interconvert freely.", "structures": "The lowest few forms of each molecule and the lowest path's saddles were relaxed in ωB97X-D3(BJ), in def2-TZVP with def2-SVP on C and H. So were that path's intermediates, and the reactants' complex and the deepest one where the potential binds them by over 34 kJ/mol, in one whole spin. That functional also gave the harmonic vibrations (by finite differences), the dipoles, the Mayer bond orders and the Hirshfeld charges, whose free atoms are spherical, spin-restricted Hartree–Fock ones.", "energies": "Single points on those structures in def2-TZVPD, with no counterpoise correction. ωB97M-V is the main method, and each molecule has the spin that is lowest in it. Open shells are unrestricted, and so is a singlet saddle, pair's complex or molecule with a partly filled d shell, where ωB97X-D3(BJ) finds that lower. Those states were tested for stability only in that functional, from which the others start. The d⁰ molecules of Cr, Ru and Os were tested too, unless a doubt says otherwise, but are taken as open shells only where all four functionals prefer that by 8 kJ/mol or more, since exact exchange favours it. Other singlet molecules are restricted and untested. r²SCAN has no exact exchange, and usually puts barriers too low. Spin–orbit coupling is left out, but for the levels of free O, OH and halogen atoms, which are from separate first-order PBE0 runs in our DFT code.", "thermal_terms": "Ideal gases at 1 bar, of rigid rotors with unscaled harmonic vibrations, each in one conformer. The entropy of modes under about 100 cm⁻¹ is damped by Grimme's formula. All the methods share these terms.", "rates": "Transition-state theory from the free reactants over each saddle, with Eckart's tunnelling. That is in series with their meeting, as hard spheres 5 Å across, and with the products' parting, by detailed balance with such a meeting (or for a single product, with its falling apart at kT/h). They're forward rates, in the limit of high pressure, with any complex in a steady state. An error of 10 kJ/mol changes one eightfold at 300 °C. The shared entropies' error can be tenfold too, and isn't in the spread."}, "known_errors": ["Against measurements on small molecules, ωB97M-V missed three of our five marks. Its reaction enthalpies are off by 7 kJ/mol on average (8%) in 27 cases with no transition metal, which passed, and by 20 (24%) in 14 with one, which missed. Its 16 rates of abstraction are off threefold on average, which passed. Its 12 other rates are off twentyfold, and their changes between like cases by 106%, which missed. The worst are its only two of transition metals: Ti(NMe2)4 with NH3 is ten million times too slow, for no known reason, and Fe(CO)4 with H2, which changes spin, 20,000 times too fast. Its 20 activation energies are off by 7 kJ/mol (42%), which missed. In that order CCSD(T), which lacks that Ti case, is off by 6%, 16%, elevenfold, eightfold and 21%. Four more cases have no calculated rate. Nearly all the rates are of silanes and germanes, and none is of Mo, W, Ru, Rh or Ir, nor of an exchange between centres, a silylation, an addition to an oxo or a transfer of O.", "In 47 random cases with a rate, most of them small, a separate search from other random starts gave one over ten times higher in 1 (2%), by 300,000 times, and over ten times lower in 2.", "DFT refines only the potential's lowest saddle for a stage, unless that fails. "], "molecules": {"WH2Cp2": {"spin": "singlet", "reacting_bonds": ["W–H 1.70 Å, order 0.90"], "charges_e": ["W +0.17"], "dipole_D": 1.55, "symmetry_number": 2}, "H2O2": {"spin": "singlet", "reacting_bonds": ["H–O 0.97 Å, order 0.98"], "dipole_D": 1.85, "symmetry_number": 2}, "WH(OOH)Cp2": {"spin": "singlet", "reacting_bonds": ["W–O 2.02 Å, order 0.84; summed over that group's 2 donor atoms, 0.89"], "charges_e": ["W +0.31"], "dipole_D": 1.9, "symmetry_number": 1}, "H2": {"spin": "singlet", "reacting_bonds": ["H–H 0.76 Å, order 1.00"], "dipole_D": 0.0, "symmetry_number": 2}}, "reaction_enthalpy_at_298_K_kJ_mol": {"ωB97M-V": -17.6, "PW6B95-D3(BJ)": -20.8, "PBE0-D3(BJ)": -8.3, "r²SCAN-D4": -35.8, "range": "27.5 kJ/mol, 133% of their mean size", "signs": "agree"}, "of_which_zero_point_kJ_mol": -18.0, "reaction_entropy_at_298_K_J_mol_K": -45.6, "ωB97M-V_reaction_free_energy_at_1_bar_kJ_mol": {"100 °C": -0.5, "200 °C": 3.7, "300 °C": 7.6, "400 °C": 11.2}, "paths": [{"whole_spin": "singlet", "tries": 192, "path": "The lowest found. A lower one may exist.", "stages": [{"saddle_between": "the reactants' complex and the products' complex, by descents in DFT", "imaginary_mode_cm-1": "868i", "enthalpy_over_the_free_reactants_at_298_K_kJ_mol": {"ωB97M-V": 201.7, "PW6B95-D3(BJ)": 191.6, "PBE0-D3(BJ)": 195.6, "r²SCAN-D4": 171.7, "range": "30.0 kJ/mol, 16% of their mean size", "signs": "agree"}, "of_which_zero_point_kJ_mol": -12.6, "entropy_at_298_K_J_mol_K": -146.6, "parting": ["W–H 2.31 Å, order 0.31", "H–O 1.43 Å, order 0.19"], "forming": ["W–O 2.65 Å, order 0.29; summed over that group's 2 donor atoms, 0.33", "H–H 0.89 Å, order 0.65"], "other_bonds_between_the_two": ["W–H 2.43 Å, order 0.14"], "charge_on_the_first_reactants_atoms_e": 0.35, "structure_Å": "W 0.00 0.00 0.00; C 0.56 1.49 -1.73; H 0.77 2.54 -1.49; C -0.72 0.94 -1.98; H -1.65 1.49 -2.08; C -0.57 -0.49 -2.09; H -1.35 -1.20 -2.38; C 0.83 -0.78 -1.90; H 1.30 -1.75 -2.01; C 1.53 0.46 -1.65; H 2.58 0.61 -1.44; C 1.32 -1.08 1.54; H 2.39 -0.88 1.62; C 0.30 -0.44 2.29; H 0.47 0.39 2.97; C -0.96 -0.93 1.88; H -1.92 -0.62 2.28; C -0.75 -1.91 0.84; H -1.52 -2.53 0.39; C 0.67 -2.01 0.65; H 1.18 -2.72 0.01; H -0.77 2.02 0.81; H -1.63 0.38 0.09; O 2.57 2.40 0.35; H 3.11 2.82 1.04; O 1.46 1.91 1.13; H 0.09 2.25 0.90"}], "lowest_complexes_found": [{"what": "the reactants' complex", "enthalpy_over_the_free_reactants_at_298_K_kJ_mol": {"ωB97M-V": -35.0, "PW6B95-D3(BJ)": -32.9, "PBE0-D3(BJ)": -34.8, "r²SCAN-D4": -35.0, "range": "2.1 kJ/mol, 6% of their mean size", "signs": "agree"}, "entropy_at_298_K_J_mol_K": -136.0, "parting": ["W–H 1.71 Å, order 0.86", "H–O 0.99 Å, order 0.91"], "forming": ["W–O 3.64 Å, order 0.00", "H–H 1.79 Å, order 0.05"], "charge_on_the_first_reactants_atoms_e": 0.08}]}], "rates": {"°C": [100, 200, 300, 400], "log10_rate_constant_cm3_per_molecule_and_s": {"ωB97M-V": [-42.1, -36.1, -32.1, -29.3], "PW6B95-D3(BJ)": [-40.7, -35.0, -31.2, -28.5], "PBE0-D3(BJ)": [-41.3, -35.4, -31.6, -28.8], "r²SCAN-D4": [-37.9, -32.8, -29.4, -27.0], "range": [4.2, 3.3, 2.7, 2.3]}, "ωB97M-V_log10_chance_per_collision": [-32.7, -26.8, -22.8, -20.0], "ωB97M-V_limited_at_300_°C_by": "a saddle", "ωB97M-V_tunnelling_factor_at_the_highest_saddle": [1.7, 1.4, 1.2, 1.2]}, "run_times": ["search over shapes, conformers and spins, with the learned potential OrbMol-v2, 3 runs (2 to 23 atoms): 12 to 240 s each on 4 vCPUs (AMD EPYC, Intel Xeon).", "ωB97X-D3(BJ) relaxations and vibrations, and single points in four functionals, in PySCF (23 atoms): 2,770 s on 8 vCPUs (Intel Xeon).", "ωB97X-D3(BJ) relaxations and vibrations, and single points in four functionals, in PySCF, 2 runs (2 to 4 atoms): 8 to 23 s each on 4 vCPUs (AMD EPYC).", "search over shapes, conformers and spins, with the learned potential OrbMol-v2 (25 atoms): 255 s on 16 vCPUs (AMD EPYC).", "ωB97X-D3(BJ) relaxations and vibrations, and single points in four functionals, in PySCF (25 atoms): 3,991 s on 16 vCPUs (Intel Xeon).", "search for a reaction's path, with the learned potential OrbMol-v2, 2 runs (27 atoms): 1,379 to 2,301 s each on 16 vCPUs (AMD EPYC).", "ωB97X-D3(BJ) saddle search and vibrations, and single points in four functionals, in PySCF (27 atoms): 5,636 s on 16 vCPUs (AMD EPYC).", "ωB97X-D3(BJ) relaxation of a complex, its vibrations, and single points in four functionals, in PySCF (27 atoms): 2,940 s on 16 vCPUs (AMD EPYC)."]}